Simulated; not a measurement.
{"property": "cleavage", "host": "ScN", "host_structure": "rock-salt", "plane": "(1 0 0)", "series": ["The cleavage of rock-salt ScN", "The cleavage of rock-salt crystals on (1 0 0)"], "definition": "The work of separation is the energy to part the crystal at a cut, per unit area, and so is the sum of the two new faces' energies. The rigid one moves the two sides apart with no atom relaxed, and the traction is its slope with the opening. The cut is the one with the lowest relaxed work that was found in the plane's own cell, and the lowest work also counts any wider cell that was searched. Griffith's toughness is the stress intensity at which a sharp mode-I crack on this plane releases the lowest work, by anisotropic elasticity in plane strain. It is given as a range over the directions of the crack's front. It leaves out lattice trapping and plastic flow, so a ductile metal's real toughness is far higher. The z axis is the plane's normal, so a slab's upper face is (1 0 0).", "method": "r²SCAN in VASP 6.6.1 (a patched build), on 14 atoms that are 15.7 Å thick, in a cell of 3.18 × 3.18 Å, with about 12.5 Å of vacuum once they're apart. The learned potential PET-MAD ranked 2 cuts of the plane's own cell, and searched the lowest for other forms, in 34 relaxations from shakes and bursts of heat. It searched 2 doubled cells and the 2×2 one likewise, for reconstructions and stepped cuts, in 1165 more. r²SCAN then relaxed the starts that are listed, and every value and structure here is DFT's. No atom was added or removed, and a reconstruction of a longer period would be missed. Forms in which N or O pairs as in a molecule were left out, where there was any other. Proposed forms in which a layer peels off were left out, since in a metastable crystal they begin another phase. So were clean faces on which the search's heat or hard shakes had put an atom on another element's site, or sunk one metal below another, which takes diffusion. The slab's middle, with 2 of its atoms, was held as in the crystal. The rest was relaxed on 25 k-points, and the energy is on 49 k-points, with Gaussian smearing of 0.07 eV and, where its faces differ, a dipole correction. A relaxation had that only if the slab has a gap and its two vacuum levels differ by over 1 eV. The closed cell has the same points in the plane, and its cut was opened by lengthening its third vector. All values are from plane waves to 600 eV and the PAW datasets Sc_sv_GW and N_GW_new. Stresses were corrected for the basis's Pulay stress. Moments, parallel on each face, were tried on the atoms that lose bonds, in the rigid cut and in any low slab with a gap under 0.6 eV. A magnetic state is given if it's over 4 meV lower, so where moments are just setting in, a traction can be too high by a few per cent of the peak. PBEsol and r²SCAN+rVV10 repeated the key energies, and the traction at r²SCAN's peak, as single points on its structures, strained to their own lattices, but for r²SCAN+rVV10, which is on r²SCAN's. HSE06 repeated the relaxed work on the unstrained structures and 25 k-points, with r²SCAN's change to the finer mesh added. The other functionals had the starting moments of r²SCAN's magnetic states, and tried no others. Bader's charges are from critic2. Neighbours are listed out to 2.74 Å, or to 1.22 times the nearest one's distance if that is more, and gaps are those on the k-mesh. There is no spin–orbit coupling, zero-point motion or temperature.", "known_errors": "On the cases calculated so far, the main method missed its check against published measurements, most of them taken from abstracts or at second hand: Griffith's toughness was off by 31% (0.18 MPa√m) at the median of 37 measured planes of brittle crystals, and too low in 25, and the order was right in 92% of the pairs whose measurements differ by over 30%. The plane of lowest toughness was one that is seen to cleave most readily in 36 of 47 crystals. In a sample of planes, a finer k-mesh or a thicker slab moved the work by under 1%, but by 3% where a face reconstructs deeply. Single points in a second code, our DFT code, on the same structures gave most works within 2%, and all within about 4%. With dispersion a slab still attracts its images: twice the vacuum raised such functionals' works by up to 0.013 J/m², which is 3% of a layered crystal's. A harder search of the wider cells was then added wherever a wider form competes, except in metallic elements, but such a plane may have a still lower one. The traction is that of the cut of the lowest rigid work, and on the learned potential another cut's peak is over 10% lower in 4% of planes.", "rigid_work_of_separation_J_per_m2": {"r2SCAN": 2.76, "PBEsol": 2.72, "r2SCAN+rVV10": 3.24}, "relaxed_work_of_separation_J_per_m2": {"r2SCAN": 2.7, "PBEsol": 2.66, "r2SCAN+rVV10": 3.16, "HSE06": 2.61}, "agreement_on_the_lowest_work": "The methods span 0.55 J/m², or 20% of their mean size.", "peak_traction_GPa": {"r2SCAN": 22.0, "PBEsol": 22.1, "r2SCAN+rVV10": 23.4}, "agreement_on_the_traction": "The methods span 1.4 GPa, or 6% of their mean size.", "opening_at_the_peak_r2SCAN_ang": 0.45, "Griffith_toughness_r2SCAN_MPa_sqrt_m": [1.05, 1.05], "stiffness_along_the_normal_r2SCAN_GPa": 416, "cut": {"bonds_broken_in_the_cell": "2 Sc–N of 2.25 Å", "outermost_atoms": "1 Sc + 1 N on both faces", "gap_between_its_atomic_planes_ang": 2.25, "bonds_broken_per_nm2": 19.8, "rigid_work_per_broken_bond_r2SCAN_eV": 0.87}, "perfect_crystal_r2SCAN": {"space_group": "Fm-3m (225)", "conventional_cell_to_which_the_indices_refer": {"a_ang": 4.497}, "gap_eV": 0.33, "atoms": [{"element": "Sc", "neighbours_ang": "6 N at 2.249", "bader_charge_e": 1.87}, {"element": "N", "neighbours_ang": "6 Sc at 2.249", "bader_charge_e": -1.87}]}, "starts_on_the_coarser_mesh_r2SCAN": [{"start": "the rigid cut", "work_J_per_m2": 2.7, "ended": "as the one given"}, {"start": "a shake of the best", "work_J_per_m2": 2.7}], "relaxed_slab_r2SCAN": {"slab_gap_eV": 0.33, "ionisation_energy_of_the_highest_filled_level_which_may_be_a_surface_state_eV": 3.69, "outermost_atoms_of_either_face": [{"element": "N", "depth_ang": 0.0, "moved_outwards_ang": -0.06, "moved_sideways_ang": 0.0, "neighbours_ang": "1 Sc at 2.190, 4 Sc at 2.249", "bader_charge_e": -1.88}, {"element": "Sc", "depth_ang": 0.01, "moved_outwards_ang": -0.06, "moved_sideways_ang": 0.0, "neighbours_ang": "1 N at 2.178, 4 N at 2.249", "bader_charge_e": 1.87}, {"element": "N", "depth_ang": 2.18, "moved_outwards_ang": 0.01, "moved_sideways_ang": 0.0, "neighbours_ang": "1 Sc at 2.178, 4 Sc at 2.249, 1 Sc at 2.259", "bader_charge_e": -1.86}, {"element": "Sc", "depth_ang": 2.19, "moved_outwards_ang": 0.0, "moved_sideways_ang": 0.0, "neighbours_ang": "1 N at 2.190, 5 N at 2.250", "bader_charge_e": 1.86}], "structure": {"cell_ang": [[3.18, 0.0, 0.0], [0.0, 3.18, 0.0], [0.0, 0.0, 26.0]], "atoms_ang": ["Sc 1.590 1.590 6.312", "N -3.180 0.000 6.306", "Sc 3.180 3.180 8.496", "N -1.590 1.590 8.490", "Sc 4.770 4.770 10.749", "N 0.000 3.180 10.750", "Sc 6.360 6.360 12.996", "N 1.590 4.770 12.996", "Sc 7.950 7.950 15.243", "N 3.180 6.360 15.242", "Sc 9.540 9.540 17.495", "N 4.770 7.950 17.502", "Sc 11.130 11.130 19.680", "N 6.360 9.540 19.686"]}}, "run_times": ["r²SCAN relaxation of the crystal, in VASP (2 atoms): 120 s on 16 vCPUs (Intel Xeon).", "a search of cuts and their faces on the learned potential PET-MAD (14 atoms): 82 s on 16 vCPUs (AMD EPYC).", "r²SCAN relaxation of a slab, in VASP (14 atoms): 304 s on 16 vCPUs (AMD EPYC).", "r²SCAN trial of moments, in VASP (14 atoms): 228 s on 16 vCPUs (AMD EPYC).", "r²SCAN relaxation of a slab, from a shake, in VASP (14 atoms): 650 s on 16 vCPUs (AMD EPYC).", "r²SCAN single point of the closed cell, in VASP, 2 runs (14 atoms): 76 to 80 s each on 16 vCPUs (AMD EPYC).", "r²SCAN single point of a slab, in VASP, 3 runs (14 atoms): 98 to 296 s each on 16 vCPUs (AMD EPYC).", "r²SCAN single point of a partly opened cut, in VASP, 10 runs (14 atoms): 62 to 95 s each on 16 vCPUs (AMD EPYC, Intel Xeon).", "PBEsol relaxation of the crystal, in VASP (2 atoms): 17 s on 16 vCPUs (AMD EPYC).", "PBEsol single point of the closed cell, in VASP (14 atoms): 23 s on 16 vCPUs (AMD EPYC).", "PBEsol single point of a slab, in VASP, 2 runs (14 atoms): 49 to 56 s each on 16 vCPUs (AMD EPYC, Intel Xeon).", "PBEsol single point of a partly opened cut, in VASP (14 atoms): 30 s on 16 vCPUs (AMD EPYC).", "r²SCAN+rVV10 single point of the closed cell, in VASP (14 atoms): 63 s on 16 vCPUs (AMD EPYC).", "r²SCAN+rVV10 single point of a slab, in VASP, 2 runs (14 atoms): 101 to 163 s each on 16 vCPUs (AMD EPYC).", "r²SCAN+rVV10 single point of a partly opened cut, in VASP (14 atoms): 82 s on 16 vCPUs (AMD EPYC).", "HSE06 single point of the closed cell, in VASP (14 atoms): 1,512 s on 32 vCPUs (AMD EPYC).", "HSE06 single point of a slab, in VASP (14 atoms): 1,599 s on 32 vCPUs (AMD EPYC).", "a search of faces in a wider cell on the learned potential PET-MAD, 3 runs (28 to 56 atoms): 680 to 3,264 s each on 16 vCPUs (AMD EPYC).", "r²SCAN phonons and stiffness of the unstrained crystal, in VASP (32 atoms): 415 s on 32 vCPUs (AMD EPYC)."]}